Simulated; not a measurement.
{"formula": "La5Y11O24", "space_group": "P1", "property": "infrared spectrum", "method": {"name": "r²SCAN, from the harmonic vibrations at Γ and the Born charges", "program": "dft", "known_error": "In our tests of r²SCAN on 200 measured infrared and Raman lines of 41 crystals, half of the frequencies were within 1.6% and nine in ten within 7%, soft ones worst, but no intensity was compared with a measurement."}, "notes": ["By symmetry, the optical modes are 117A, seen in both Raman and infrared spectra.", "Only a few kinds of bond are examined in naming a mode's motion, so it may also stretch others.", "The lines are at their harmonic, transverse frequencies. Stability away from Γ wasn't calculated. Intensities are areas, averaged over directions and for a mole of the formula as it's written. A relative one has the largest as 100. Only the main shares of the kinetic energy are given.", "The remaining notes are on the crystal's structure and ground state.", "The gap in r²SCAN is typically 20 to 30% too narrow, by our tests."], "caution": "Some of these results are doubtful; see the notes after them.", "values": {"infrared_active_lines": 117, "strongest_line_cm-1": 280, "its_intensity_km_per_mol": 2985, "total_intensity_km_per_mol": 34781, "highest_polar_longitudinal_frequency_cm-1": 595, "lines": [{"frequency_cm-1": 92, "symmetry": "A", "relative_intensity": 0, "raman_active": true, "kinetic_energy": "La 73%, Y 21%"}, {"frequency_cm-1": 94, "symmetry": "A", "relative_intensity": 0, "raman_active": true, "kinetic_energy": "La 70%, Y 23%"}, {"frequency_cm-1": 97, "symmetry": "A", "relative_intensity": 0, "raman_active": true, "kinetic_energy": "La 65%, Y 29%"}, {"frequency_cm-1": 101, "symmetry": "A", "relative_intensity": 0, "raman_active": true, "kinetic_energy": "La 62%, Y 31%"}, {"frequency_cm-1": 104, "symmetry": "A", "relative_intensity": 0, "raman_active": true, "kinetic_energy": "Y 52%, La 41%"}, {"frequency_cm-1": 106, "symmetry": "A", "relative_intensity": 0, "raman_active": true, "kinetic_energy": "La 66%, Y 28%"}, {"frequency_cm-1": 108, "symmetry": "A", "relative_intensity": 0, "raman_active": true, "kinetic_energy": "La 53%, Y 41%"}, {"frequency_cm-1": 113, "symmetry": "A", "relative_intensity": 0, "raman_active": true, "kinetic_energy": "La 49%, Y 44%"}, {"frequency_cm-1": 117, "symmetry": "A", "relative_intensity": 0, "raman_active": true, "kinetic_energy": "Y 47%, La 45%"}, {"frequency_cm-1": 119, "symmetry": "A", "relative_intensity": 0, "raman_active": true, "kinetic_energy": "Y 66%, La 26%"}, {"frequency_cm-1": 123, "symmetry": "A", "relative_intensity": 0, "raman_active": true, "kinetic_energy": "Y 67%, La 24%"}, {"frequency_cm-1": 125, "symmetry": "A", "relative_intensity": 0, "raman_active": true, "kinetic_energy": "Y 75%, La 17%"}, {"frequency_cm-1": 133, "symmetry": "A", "relative_intensity": 0, "raman_active": true, "kinetic_energy": "La 54%, Y 42%"}, {"frequency_cm-1": 135, "symmetry": "A", "relative_intensity": 0, "raman_active": true, "kinetic_energy": "La 62%, Y 32%"}, {"frequency_cm-1": 141, "symmetry": "A", "relative_intensity": 2, "raman_active": true, "kinetic_energy": "Y 74%, La 21%"}, {"frequency_cm-1": 144, "symmetry": "A", "relative_intensity": 0, "raman_active": true, "kinetic_energy": "Y 49%, La 46%"}, {"frequency_cm-1": 147, "symmetry": "A", "relative_intensity": 0, "raman_active": true, "kinetic_energy": "Y 78%, La 15%"}, {"frequency_cm-1": 148, "symmetry": "A", "relative_intensity": 0, "raman_active": true, "kinetic_energy": "Y 70%, La 24%"}, {"frequency_cm-1": 150, "symmetry": "A", "relative_intensity": 0, "raman_active": true, "kinetic_energy": "Y 64%, La 32%"}, {"frequency_cm-1": 152, "symmetry": "A", "relative_intensity": 0, "raman_active": true, "kinetic_energy": "Y 63%, La 30%"}, {"frequency_cm-1": 154, "symmetry": "A", "relative_intensity": 0, "raman_active": true, "kinetic_energy": "Y 56%, La 38%"}, {"frequency_cm-1": 159, "symmetry": "A", "relative_intensity": 0, "raman_active": true, "kinetic_energy": "Y 77%, La 17%"}, {"frequency_cm-1": 163, "symmetry": "A", "relative_intensity": 1, "raman_active": true, "kinetic_energy": "Y 76%, La 17%"}, {"frequency_cm-1": 166, "symmetry": "A", "relative_intensity": 0, "raman_active": true, "kinetic_energy": "Y 81%"}, {"frequency_cm-1": 169, "symmetry": "A", "relative_intensity": 0, "raman_active": true, "kinetic_energy": "Y 62%, La 29%"}, {"frequency_cm-1": 171, "symmetry": "A", "relative_intensity": 0, "raman_active": true, "kinetic_energy": "Y 81%"}, {"frequency_cm-1": 174, "symmetry": "A", "relative_intensity": 1, "raman_active": true, "kinetic_energy": "Y 67%, La 27%"}, {"frequency_cm-1": 179, "symmetry": "A", "relative_intensity": 0, "raman_active": true, "kinetic_energy": "Y 81%"}, {"frequency_cm-1": 184, "symmetry": "A", "relative_intensity": 0, "raman_active": true, "kinetic_energy": "Y 82%"}, {"frequency_cm-1": 187, "symmetry": "A", "relative_intensity": 0, "raman_active": true, "kinetic_energy": "Y 85%"}, {"frequency_cm-1": 196, "symmetry": "A", "relative_intensity": 3, "raman_active": true, "kinetic_energy": "Y 62%, La 23%, O 15%"}, {"frequency_cm-1": 202, "symmetry": "A", "relative_intensity": 4, "raman_active": true, "kinetic_energy": "Y 58%, La 32%"}, {"frequency_cm-1": 205, "symmetry": "A", "relative_intensity": 1, "raman_active": true, "kinetic_energy": "Y 53%, La 36%"}, {"frequency_cm-1": 209, "symmetry": "A", "relative_intensity": 3, "raman_active": true, "kinetic_energy": "Y 61%, La 27%"}, {"frequency_cm-1": 212, "symmetry": "A", "relative_intensity": 2, "raman_active": true, "kinetic_energy": "Y 67%, La 21%"}, {"frequency_cm-1": 213, "symmetry": "A", "relative_intensity": 2, "raman_active": true, "kinetic_energy": "Y 67%, La 17%, O 15%"}, {"frequency_cm-1": 217, "symmetry": "A", "relative_intensity": 0, "raman_active": true, "kinetic_energy": "Y 69%, La 20%"}, {"frequency_cm-1": 220, "symmetry": "A", "relative_intensity": 0, "raman_active": true, "kinetic_energy": "Y 74%, O 16%"}, {"frequency_cm-1": 222, "symmetry": "A", "relative_intensity": 3, "raman_active": true, "kinetic_energy": "Y 81%"}, {"frequency_cm-1": 225, "symmetry": "A", "relative_intensity": 2, "raman_active": true, "kinetic_energy": "Y 80%"}, {"frequency_cm-1": 228, "symmetry": "A", "relative_intensity": 0, "raman_active": true, "kinetic_energy": "Y 78%, O 18%"}, {"frequency_cm-1": 229, "symmetry": "A", "relative_intensity": 3, "raman_active": true, "kinetic_energy": "Y 77%"}, {"frequency_cm-1": 253, "symmetry": "A", "relative_intensity": 15, "raman_active": true, "kinetic_energy": "O 81%, Y 16%", "motion": "stretches Y–O"}, {"frequency_cm-1": 258, "symmetry": "A", "relative_intensity": 88, "raman_active": true, "kinetic_energy": "O 69%, Y 23%", "motion": "stretches Y–O"}, {"frequency_cm-1": 267, "symmetry": "A", "relative_intensity": 27, "raman_active": true, "kinetic_energy": "O 64%, Y 26%"}, {"frequency_cm-1": 268, "symmetry": "A", "relative_intensity": 12, "raman_active": true, "kinetic_energy": "Y 52%, O 31%, La 17%"}, {"frequency_cm-1": 271, "symmetry": "A", "relative_intensity": 9, "raman_active": true, "kinetic_energy": "Y 47%, O 40%"}, {"frequency_cm-1": 274, "symmetry": "A", "relative_intensity": 45, "raman_active": true, "kinetic_energy": "Y 54%, O 37%"}, {"frequency_cm-1": 280, "symmetry": "A", "relative_intensity": 100, "raman_active": true, "kinetic_energy": "O 73%, Y 23%", "motion": "stretches Y–O"}, {"frequency_cm-1": 281, "symmetry": "A", "relative_intensity": 68, "raman_active": true, "kinetic_energy": "O 88%", "motion": "stretches Y–O"}, {"frequency_cm-1": 283, "symmetry": "A", "relative_intensity": 16, "raman_active": true, "kinetic_energy": "O 66%, Y 29%"}, {"frequency_cm-1": 287, "symmetry": "A", "relative_intensity": 38, "raman_active": true, "kinetic_energy": "O 82%, Y 17%", "motion": "stretches Y–O"}, {"frequency_cm-1": 288, "symmetry": "A", "relative_intensity": 6, "raman_active": true, "kinetic_energy": "O 95%"}, {"frequency_cm-1": 291, "symmetry": "A", "relative_intensity": 34, "raman_active": true, "kinetic_energy": "O 86%", "motion": "stretches Y–O"}, {"frequency_cm-1": 292, "symmetry": "A", "relative_intensity": 7, "raman_active": true, "kinetic_energy": "O 89%", "motion": "stretches Y–O"}, {"frequency_cm-1": 294, "symmetry": "A", "relative_intensity": 5, "raman_active": true, "kinetic_energy": "O 91%", "motion": "stretches Y–O"}, {"frequency_cm-1": 298, "symmetry": "A", "relative_intensity": 16, "raman_active": true, "kinetic_energy": "O 92%", "motion": "stretches Y–O and La–O"}, {"frequency_cm-1": 299, "symmetry": "A", "relative_intensity": 4, "raman_active": true, "kinetic_energy": "O 90%", "motion": "stretches La–O and Y–O"}, {"frequency_cm-1": 302, "symmetry": "A", "relative_intensity": 33, "raman_active": true, "kinetic_energy": "O 87%", "motion": "stretches Y–O"}, {"frequency_cm-1": 304, "symmetry": "A", "relative_intensity": 47, "raman_active": true, "kinetic_energy": "O 90%"}, {"frequency_cm-1": 305, "symmetry": "A", "relative_intensity": 3, "raman_active": true, "kinetic_energy": "O 92%", "motion": "stretches Y–O"}, {"frequency_cm-1": 308, "symmetry": "A", "relative_intensity": 8, "raman_active": true, "kinetic_energy": "O 91%"}, {"frequency_cm-1": 309, "symmetry": "A", "relative_intensity": 22, "raman_active": true, "kinetic_energy": "O 94%"}, {"frequency_cm-1": 312, "symmetry": "A", "relative_intensity": 30, "raman_active": true, "kinetic_energy": "O 92%"}, {"frequency_cm-1": 315, "symmetry": "A", "relative_intensity": 22, "raman_active": true, "kinetic_energy": "O 94%"}, {"frequency_cm-1": 318, "symmetry": "A", "relative_intensity": 48, "raman_active": true, "kinetic_energy": "O 91%", "motion": "stretches Y–O"}, {"frequency_cm-1": 319, "symmetry": "A", "relative_intensity": 22, "raman_active": true, "kinetic_energy": "O 93%", "motion": "stretches Y–O"}, {"frequency_cm-1": 321, "symmetry": "A", "relative_intensity": 12, "raman_active": true, "kinetic_energy": "O 93%", "motion": "stretches Y–O"}, {"frequency_cm-1": 322, "symmetry": "A", "relative_intensity": 22, "raman_active": true, "kinetic_energy": "O 93%", "motion": "stretches Y–O"}, {"frequency_cm-1": 323, "symmetry": "A", "relative_intensity": 25, "raman_active": true, "kinetic_energy": "O 94%"}, {"frequency_cm-1": 326, "symmetry": "A", "relative_intensity": 39, "raman_active": true, "kinetic_energy": "O 93%", "motion": "stretches Y–O"}, {"frequency_cm-1": 327, "symmetry": "A", "relative_intensity": 61, "raman_active": true, "kinetic_energy": "O 92%", "motion": "stretches Y–O"}, {"frequency_cm-1": 328, "symmetry": "A", "relative_intensity": 8, "raman_active": true, "kinetic_energy": "O 95%", "motion": "stretches Y–O"}, {"frequency_cm-1": 334, "symmetry": "A", "relative_intensity": 91, "raman_active": true, "kinetic_energy": "O 91%", "motion": "stretches Y–O"}, {"frequency_cm-1": 337, "symmetry": "A", "relative_intensity": 14, "raman_active": true, "kinetic_energy": "O 93%", "motion": "stretches Y–O and La–O"}, {"frequency_cm-1": 341, "symmetry": "A", "relative_intensity": 13, "raman_active": true, "kinetic_energy": "O 92%", "motion": "stretches Y–O"}, {"frequency_cm-1": 343, "symmetry": "A", "relative_intensity": 22, "raman_active": true, "kinetic_energy": "O 91%", "motion": "stretches Y–O"}, {"frequency_cm-1": 347, "symmetry": "A", "relative_intensity": 11, "raman_active": true, "kinetic_energy": "O 94%", "motion": "stretches Y–O"}, {"frequency_cm-1": 348, "symmetry": "A", "relative_intensity": 4, "raman_active": true, "kinetic_energy": "O 94%"}, {"frequency_cm-1": 355, "symmetry": "A", "relative_intensity": 3, "raman_active": true, "kinetic_energy": "O 94%", "motion": "stretches Y–O"}, {"frequency_cm-1": 358, "symmetry": "A", "relative_intensity": 0, "raman_active": true, "kinetic_energy": "O 94%", "motion": "stretches Y–O and La–O"}, {"frequency_cm-1": 361, "symmetry": "A", "relative_intensity": 2, "raman_active": true, "kinetic_energy": "O 95%", "motion": "stretches Y–O"}, {"frequency_cm-1": 363, "symmetry": "A", "relative_intensity": 2, "raman_active": true, "kinetic_energy": "O 94%", "motion": "stretches Y–O"}, {"frequency_cm-1": 370, "symmetry": "A", "relative_intensity": 2, "raman_active": true, "kinetic_energy": "O 94%", "motion": "stretches Y–O"}, {"frequency_cm-1": 374, "symmetry": "A", "relative_intensity": 5, "raman_active": true, "kinetic_energy": "O 95%"}, {"frequency_cm-1": 377, "symmetry": "A", "relative_intensity": 12, "raman_active": true, "kinetic_energy": "O 95%", "motion": "stretches Y–O"}, {"frequency_cm-1": 382, "symmetry": "A", "relative_intensity": 0, "raman_active": true, "kinetic_energy": "O 97%"}, {"frequency_cm-1": 385, "symmetry": "A", "relative_intensity": 2, "raman_active": true, "kinetic_energy": "O 97%", "motion": "stretches Y–O"}, {"frequency_cm-1": 394, "symmetry": "A", "relative_intensity": 3, "raman_active": true, "kinetic_energy": "O 97%", "motion": "stretches Y–O"}, {"frequency_cm-1": 397, "symmetry": "A", "relative_intensity": 0, "raman_active": true, "kinetic_energy": "O 97%", "motion": "stretches Y–O and La–O"}, {"frequency_cm-1": 402, "symmetry": "A", "relative_intensity": 0, "raman_active": true, "kinetic_energy": "O 98%", "motion": "stretches Y–O"}, {"frequency_cm-1": 403, "symmetry": "A", "relative_intensity": 0, "raman_active": true, "kinetic_energy": "O 96%", "motion": "stretches Y–O"}, {"frequency_cm-1": 408, "symmetry": "A", "relative_intensity": 0, "raman_active": true, "kinetic_energy": "O 97%", "motion": "stretches Y–O"}, {"frequency_cm-1": 412, "symmetry": "A", "relative_intensity": 1, "raman_active": true, "kinetic_energy": "O 97%", "motion": "stretches Y–O"}, {"frequency_cm-1": 417, "symmetry": "A", "relative_intensity": 0, "raman_active": true, "kinetic_energy": "O 98%", "motion": "stretches Y–O"}, {"frequency_cm-1": 420, "symmetry": "A", "relative_intensity": 7, "raman_active": true, "kinetic_energy": "O 98%", "motion": "stretches Y–O"}, {"frequency_cm-1": 423, "symmetry": "A", "relative_intensity": 2, "raman_active": true, "kinetic_energy": "O 99%", "motion": "stretches Y–O"}, {"frequency_cm-1": 428, "symmetry": "A", "relative_intensity": 2, "raman_active": true, "kinetic_energy": "O 98%", "motion": "stretches Y–O"}, {"frequency_cm-1": 435, "symmetry": "A", "relative_intensity": 0, "raman_active": true, "kinetic_energy": "O 98%", "motion": "stretches Y–O"}, {"frequency_cm-1": 440, "symmetry": "A", "relative_intensity": 0, "raman_active": true, "kinetic_energy": "O 99%", "motion": "stretches Y–O"}, {"frequency_cm-1": 447, "symmetry": "A", "relative_intensity": 0, "raman_active": true, "kinetic_energy": "O 99%", "motion": "stretches Y–O"}, {"frequency_cm-1": 454, "symmetry": "A", "relative_intensity": 0, "raman_active": true, "kinetic_energy": "O 99%", "motion": "stretches Y–O"}, {"frequency_cm-1": 495, "symmetry": "A", "relative_intensity": 0, "raman_active": true, "kinetic_energy": "O 94%"}, {"frequency_cm-1": 501, "symmetry": "A", "relative_intensity": 0, "raman_active": true, "kinetic_energy": "O 94%", "motion": "stretches Y–O"}, {"frequency_cm-1": 504, "symmetry": "A", "relative_intensity": 0, "raman_active": true, "kinetic_energy": "O 95%", "motion": "stretches Y–O"}, {"frequency_cm-1": 513, "symmetry": "A", "relative_intensity": 0, "raman_active": true, "kinetic_energy": "O 95%", "motion": "stretches Y–O"}, {"frequency_cm-1": 532, "symmetry": "A", "relative_intensity": 9, "raman_active": true, "kinetic_energy": "O 94%", "motion": "stretches Y–O"}, {"frequency_cm-1": 533, "symmetry": "A", "relative_intensity": 8, "raman_active": true, "kinetic_energy": "O 94%", "motion": "stretches Y–O"}, {"frequency_cm-1": 536, "symmetry": "A", "relative_intensity": 1, "raman_active": true, "kinetic_energy": "O 99%", "motion": "stretches Y–O"}, {"frequency_cm-1": 537, "symmetry": "A", "relative_intensity": 6, "raman_active": true, "kinetic_energy": "O 95%", "motion": "stretches Y–O and La–O"}, {"frequency_cm-1": 545, "symmetry": "A", "relative_intensity": 0, "raman_active": true, "kinetic_energy": "O 99%", "motion": "stretches Y–O"}, {"frequency_cm-1": 549, "symmetry": "A", "relative_intensity": 0, "raman_active": true, "kinetic_energy": "O 99%", "motion": "stretches Y–O and La–O"}, {"frequency_cm-1": 559, "symmetry": "A", "relative_intensity": 0, "raman_active": true, "kinetic_energy": "O 95%", "motion": "stretches Y–O"}, {"frequency_cm-1": 562, "symmetry": "A", "relative_intensity": 0, "raman_active": true, "kinetic_energy": "O 96%", "motion": "stretches Y–O"}, {"frequency_cm-1": 566, "symmetry": "A", "relative_intensity": 0, "raman_active": true, "kinetic_energy": "O 96%", "motion": "stretches Y–O"}, {"frequency_cm-1": 569, "symmetry": "A", "relative_intensity": 0, "raman_active": true, "kinetic_energy": "O 96%", "motion": "stretches Y–O"}, {"frequency_cm-1": 571, "symmetry": "A", "relative_intensity": 0, "raman_active": true, "kinetic_energy": "O 96%", "motion": "stretches Y–O and La–O"}]}, "structure": {"cell": {"a": 9.34, "b": 9.418, "c": 9.416, "alpha": 109.76, "beta": 109.26, "gamma": 109.17}, "sites": [["La", "1a", 0, 0, 0], ["La", "1a", 0.0267, 0.2216, 0.7461], ["La", "1a", 0.2238, 0.6963, 0.9716], ["La", "1a", 0.2813, 0.2559, 0.4734], ["La", "1a", 0.7163, 0.193, 0.9737], ["Y", "1a", 0.2466, 0.9683, 0.7136], ["Y", "1a", 0.2578, 0.4791, 0.2258], ["Y", "1a", 0.4637, 0.7229, 0.6826], ["Y", "1a", 0.498, 0.9391, 0.438], ["Y", "1a", 0.5018, 0.4409, 0.9419], ["Y", "1a", 0.5405, 0.2291, 0.2623], ["Y", "1a", 0.7435, 0.9661, 0.2191], ["Y", "1a", 0.7478, 0.4769, 0.7197], ["Y", "1a", 0.7767, 0.7494, 0.4628], ["Y", "1a", 0.9619, 0.718, 0.1874], ["Y", "1a", 0.9979, 0.5101, 0.5001], ["O", "1a", 0.0044, 0.9486, 0.7365], ["O", "1a", 0.0089, 0.9915, 0.2624], ["O", "1a", 0.0153, 0.731, 0.445], ["O", "1a", 0.2076, 0.4737, 0.4468], ["O", "1a", 0.2206, 0.716, 0.24], ["O", "1a", 0.2526, 0.2018, 0.6923], ["O", "1a", 0.2576, 0.7458, 0.7498], ["O", "1a", 0.293, 0.244, 0.217], ["O", "1a", 0.3012, 0.4862, 0.0012], ["O", "1a", 0.4726, 0.2109, 0.9951], ["O", "1a", 0.4789, 0.9753, 0.6788], ["O", "1a", 0.4868, 0.954, 0.1903], ["O", "1a", 0.5214, 0.7032, 0.4614], ["O", "1a", 0.5223, 0.5224, 0.7377], ["O", "1a", 0.5262, 0.2072, 0.4994], ["O", "1a", 0.7048, 0.6982, 0.1875], ["O", "1a", 0.7056, 0.9229, 0.9499], ["O", "1a", 0.7379, 0.5071, 0.4815], ["O", "1a", 0.7554, 0.4473, 0.956], ["O", "1a", 0.7687, 0.9986, 0.479], ["O", "1a", 0.7958, 0.242, 0.266], ["O", "1a", 0.9727, 0.4365, 0.6996], ["O", "1a", 0.9785, 0.7316, 0.9509], ["O", "1a", 0.9931, 0.2555, 0.9932]], "relaxed_in": "r²SCAN", "starting_structure": "a guess, made by putting other elements into another crystal's structure, and relaxing or resizing it with learned potentials"}, "ground_state": {"method": "r²SCAN", "program": "dft", "energy_above_hull_meV_per_atom": 24, "magnetic_order": "none"}, "notes_on_the_results": {"notes": ["The second strongest line, at 334 cm⁻¹, is 91% as strong as the strongest, so a small error could make them change places.", "The Born charges, as means over directions and each element's atoms, are 3.95 for La, 3.68 for Y and −2.51 for O. A line's dipole needn't follow from the mean Born charges, since their principal values run from 2.84 to 4.36 for Y and from −3.15 to −2.15 for O."]}, "run_times": {"this_property": ["r²SCAN DFPT Γ-point phonons, permittivity and Born charges with their ground state (40 atoms, 3×3×3 k-mesh, further k-points of its own for the field's response): 6.5 min on 16 vCPUs (AMD EPYC)."]}}